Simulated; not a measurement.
{"formula": "ZrTeO5", "space_group": "C2/c", "property": "elastic stiffness", "method": {"name": "r²SCAN, from the stresses under strains of about 1% with the atoms relaxed, at 0 K", "program": "dft", "known_error": "In our tests of r²SCAN on semiconductors and insulators without moments, the bulk modulus was typically 6% from the measured one (167 crystals), and the shear modulus 4%, mostly too high (57)."}, "notes": ["The constants are the independent ones, in Voigt's notation, with x along a and y in the plane of a and b.", "The first three moduli are a polycrystal's, as Hill's means of Reuss's and Voigt's bounds, and they give the sound speeds and the Debye temperature. The hydrostatic bulk modulus is a single crystal's, in the limit of zero pressure. The minimum conductivity is Cahill's estimate of what vibrations alone would carry in the same solid fully disordered, at high temperature, and isn't the crystal's.", "An elastically stable crystal can still have unstable vibrations.", "The values leave out spin–orbit coupling.", "The remaining notes are on the crystal's structure and ground state.", "The gap in r²SCAN is typically 20 to 30% too narrow, by our tests."], "caution": "Some of these results are doubtful; see the notes after them.", "values": {"bulk_modulus_GPa": 204, "shear_modulus_GPa": 109, "young_modulus_GPa": 277, "poisson_ratio": 0.27, "elastically_stable": true, "elastic_constants_GPa": {"C11": 518, "C12": 47.8, "C13": 137, "C22": 402, "C23": 128, "C33": 315, "C44": 96.4, "C55": 177, "C66": 63.0, "C15": 160, "C25": -52.4, "C35": -29.5, "C46": -19.7}, "density_g_per_cm3": 5.61, "hydrostatic_bulk_modulus_GPa": 202, "bulk_modulus_bounds_GPa": [202, 207], "shear_modulus_bounds_GPa": [88.8, 129], "universal_anisotropy_index": 2.3, "bulk_over_shear_modulus": 1.88, "young_moduli_along_x_y_z_GPa": [283, 337, 221], "linear_compressibilities_along_x_y_z_per_TPa": [1.46, 1.67, 1.82], "longitudinal_sound_speed_km_per_s": 7.9, "transverse_sound_speed_km_per_s": 4.41, "mean_sound_speed_km_per_s": 4.9, "debye_temperature_K": 627, "minimum_lattice_thermal_conductivity_W_per_m_K": 1.7}, "structure": {"cell": {"a": 8.547, "b": 6.223, "c": 7.372, "beta": 115.44}, "sites": [["Zr", "4e", 0, 0.4632, 0.25], ["Te", "4a", 0, 0, 0], ["O", "4e", 0, 0.1014, 0.25], ["O", "8f", 0.012, 0.3028, 0.9667], ["O", "8f", 0.2407, 0.0226, 0.6251]], "relaxed_in": "r²SCAN", "starting_structure": "a guess, made by putting other elements into another crystal's structure, and relaxing or resizing it with learned potentials"}, "ground_state": {"method": "r²SCAN", "program": "dft", "energy_above_hull_meV_per_atom": 0, "magnetic_order": "none"}, "notes_on_the_results": {"notes": ["The crystal is so anisotropic that its polycrystal's shear modulus, and what follows from that, is only a rough guide."]}, "run_times": {"this_property": ["r²SCAN relaxation in a fixed cell for the elastic constants, 9 runs (14 atoms, 128 k-points): from 9 s (1 step) to 27 s (5 steps) on 16 vCPUs (AMD EPYC), summing to 2.6 min."]}}